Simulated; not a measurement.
{"series": "Adsorption of C4F6 on bare oxides", "what_changes": "the oxide", "about": "These values are gathered from the members' own records, and the series may have further members that aren't given here. A pair of members is compared in the methods that have both. The methods disagree on it if two put it in opposite orders, each by more than any stated margin, and it's otherwise too close to tell if one is within that margin. Signs are counted likewise. A percentage is null where the mean size is within the margin. Agreement between methods doesn't show that they're right.", "quantities": [{"quantity": "adsorption energy, in eV", "methods_and_checks": ["Plane-wave PAW DFT, with one adsorbate in a periodic slab's cell. A learned potential proposed the poses, r²SCAN+rVV10 relaxed the best, and the other functionals took its lowest structure, which they relaxed again on metals and left as it was elsewhere, so another form may be lower in them. Each value is for the lowest structure found in which the adsorbate stays whole, counted from the clean slab and the free adsorbate, and is negative for binding. A member that reacted in every start, or in effect in its lowest structure, is missing. Reactions weren't searched for and no barrier was calculated, so a member with no remark on a lower product may be only metastable too. Members can also differ in their cell, as each one's coverage shows, and unlike surfaces in their slab's thickness and in how fully they're ended."], "members": [{"member": "bare MgO(100)", "note": "0.7 per nm²; C bonded to the surface's O at 1.35 Å; the search also met a lower product of a reaction, at -2.98 eV in r²SCAN+rVV10; its class is unchecked against measurements", "r²SCAN+rVV10": -1.16, "rev-vdW-DF2": -0.77, "RPBE-D3": -0.53, "HSE06-D3": -1.08, "ωB97M-V": -1.14}, {"member": "bare α-Al₂O₃(0001)", "note": "0.7 per nm²; C bonded to the surface's O at 1.41 Å; its class is unchecked against measurements", "r²SCAN+rVV10": -1.46, "rev-vdW-DF2": -1.07, "RPBE-D3": -0.77, "HSE06-D3": -1.26, "ωB97M-V": -1.47}, {"member": "bare α-quartz SiO₂(0001), closed by siloxane bridges", "note": "0.7 per nm²; no bond to the surface; its class is unchecked against measurements", "r²SCAN+rVV10": -0.46, "rev-vdW-DF2": -0.33, "RPBE-D3": -0.28, "HSE06-D3": -0.36, "ωB97M-V": -0.43}, {"member": "bare anatase TiO₂(101)", "note": "0.9 per nm²; F bonded to the surface's Ti at 2.40 Å; the search also met a lower product of a reaction, at -1.10 eV in r²SCAN+rVV10; its class is unchecked against measurements", "r²SCAN+rVV10": -0.86, "rev-vdW-DF2": -0.6, "RPBE-D3": -0.41, "HSE06-D3": -0.72, "ωB97M-V": -0.87}, {"member": "bare Cu₂O(111)", "note": "0.8 per nm²; C bonded to the surface's O at 1.31 Å, with 4 Cu–O bonds of the slab opened; counted from a metastable form of the clean slab; its class is unchecked against measurements", "r²SCAN+rVV10": -2.43, "rev-vdW-DF2": -1.94, "RPBE-D3": -2.03, "HSE06-D3": -2.27, "ωB97M-V": -2.18}, {"member": "bare wurtzite ZnO(10-10)", "note": "0.7 per nm²; C bonded to the surface's O at 1.32 Å, with 1 Zn–O bond of the slab opened; its class is unchecked against measurements", "r²SCAN+rVV10": -2.29, "rev-vdW-DF2": -1.84, "RPBE-D3": -1.63, "HSE06-D3": -2.0, "ωB97M-V": -2.37}, {"member": "bare β-Ga₂O₃(010)", "note": "0.7 per nm²; C bonded to the surface's O at 1.37 Å, with 2 Ga–O bonds of the slab opened; counted from a metastable form of the clean slab; the search also met a lower product of a reaction, at -3.83 eV in r²SCAN+rVV10; its class is unchecked against measurements", "r²SCAN+rVV10": -3.0, "rev-vdW-DF2": -2.35, "RPBE-D3": -1.66, "HSE06-D3": -2.68, "ωB97M-V": -3.11}, {"member": "bare bixbyite Y₂O₃(111)", "note": "0.5 per nm²; C bonded to the surface's O at 1.32 Å; the search also met a lower product of a reaction, at -6.63 eV in r²SCAN+rVV10; its class is unchecked against measurements", "r²SCAN+rVV10": -2.97, "rev-vdW-DF2": -2.51, "RPBE-D3": -2.05, "HSE06-D3": -2.86, "ωB97M-V": -3.15}, {"member": "bare monoclinic ZrO₂(-111)", "note": "0.8 per nm²; C bonded to the surface's O at 1.33 Å; the search also met a lower product of a reaction, at -4.17 eV in r²SCAN+rVV10; its class is unchecked against measurements", "r²SCAN+rVV10": -1.93, "rev-vdW-DF2": -1.46, "RPBE-D3": -0.88, "HSE06-D3": -1.71, "ωB97M-V": -2.04}, {"member": "bare bixbyite In₂O₃(111)", "note": "0.6 per nm²; C bonded to the surface's O at 1.35 Å, with 1 In–O bond of the slab opened; on a denser k-mesh than usual; this state may have a partly filled band, so its energy may depend more than usual on the coverage; its class is unchecked against measurements; its own record has a doubt", "r²SCAN+rVV10": -3.06, "rev-vdW-DF2": -3.07, "RPBE-D3": -2.52}, {"member": "bare rutile SnO₂(110)", "note": "0.8 per nm²; C bonded to the surface's O at 1.36 Å; on a denser k-mesh than usual; this state may have a partly filled band, so its energy may depend more than usual on the coverage; its class is unchecked against measurements; its own record has a doubt", "r²SCAN+rVV10": -2.86, "rev-vdW-DF2": -2.95, "RPBE-D3": -2.32}, {"member": "bare hexagonal La₂O₃(0001)", "note": "0.8 per nm²; C bonded to the surface's La at 2.66 Å; the search also met a lower product of a reaction, at -5.52 eV in r²SCAN+rVV10; its class is unchecked against measurements", "r²SCAN+rVV10": -1.98, "rev-vdW-DF2": -1.54, "RPBE-D3": -1.1, "HSE06-D3": -1.92, "ωB97M-V": -1.99}, {"member": "bare monoclinic HfO₂(-111)", "note": "0.8 per nm²; C bonded to the surface's Hf at 2.39 Å; the search also met a lower product of a reaction, at -2.99 eV in r²SCAN+rVV10; its class is unchecked against measurements", "r²SCAN+rVV10": -2.05, "rev-vdW-DF2": -1.53, "RPBE-D3": -1.08, "HSE06-D3": -1.85, "ωB97M-V": -2.19}], "agreement": {"margin": 0.05, "all methods": {"on_each_member's_sign": {"agree": 13, "disagree": 0}, "on_each_pair's_order": {"agree": 68, "disagree": 5, "too_close_to_tell": 5}}, "rev-vdW-DF2 against r²SCAN+rVV10": {"on_each_member's_sign": {"agree": 13, "disagree": 0}, "on_each_pair's_order": {"agree": 73, "disagree": 2, "too_close_to_tell": 3}, "mean_difference": 0.35, "mean_absolute_difference_as_percent_of_the_mean_size": 17.9, "mean_absolute_difference_in_changes_between_members_as_percent_of_their_mean_size": 24.0}, "RPBE-D3 against r²SCAN+rVV10": {"on_each_member's_sign": {"agree": 13, "disagree": 0}, "on_each_pair's_order": {"agree": 70, "disagree": 3, "too_close_to_tell": 5}, "mean_difference": 0.712, "mean_absolute_difference_as_percent_of_the_mean_size": 34.9, "mean_absolute_difference_in_changes_between_members_as_percent_of_their_mean_size": 36.3}, "HSE06-D3 against r²SCAN+rVV10": {"on_each_member's_sign": {"agree": 11, "disagree": 0}, "on_each_pair's_order": {"agree": 52, "disagree": 1, "too_close_to_tell": 2}, "mean_difference": 0.171, "mean_absolute_difference_as_percent_of_the_mean_size": 9.1, "mean_absolute_difference_in_changes_between_members_as_percent_of_their_mean_size": 10.3}, "ωB97M-V against r²SCAN+rVV10": {"on_each_member's_sign": {"agree": 11, "disagree": 0}, "on_each_pair's_order": {"agree": 51, "disagree": 1, "too_close_to_tell": 3}, "mean_difference": -0.0318, "mean_absolute_difference_as_percent_of_the_mean_size": 4.6, "mean_absolute_difference_in_changes_between_members_as_percent_of_their_mean_size": 13.1}}}]}